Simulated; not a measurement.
{"material": "P6₃mc ZnO(10-10) on Fm-3m HfO₂(111)", "family": "junctions of semiconductors and insulators", "design": {"substrate": "HfO2 Fm-3m", "film": "ZnO", "fit": 1}, "method": "One abrupt interface between two stoichiometric slabs in vacuum, at 0 K, with the film strained to the substrate. Indices are on the axes of each space group's standard setting. Each crystal was relaxed beforehand in r²SCAN+rVV10 in VASP. The learned potential PET-MAD ranked its faces and endings, and with D3 chose the arrangement, and but for magnetic metals and some other magnets set the film's thinning and inner displacements and each slab's far face, which DFT holds as they are. r²SCAN+rVV10 in our DFT code (PAW, 480 eV, dipole correction) relaxed up to 6 Å on each side of the interface, and the same atoms of each slab alone, for up to three pairs of endings. The values are those of the pair with the highest work of separation less the cost of its two cuts, which is the potential's less what the bare slabs gain in DFT. Band edges are those of the unstrained bulk crystals in HSE06, plus any spin–orbit shift from r²SCAN in VASP, lined up by the atoms' potentials in each slab's middle, and followed to the interface along any field there.", "check_against_measurements": {"summary": "The valence offsets were compared with published measurements on 103 pairs, whatever face was measured, and the conduction offsets on 40, many of them derived from measured gaps. They were 0.91 and 0.93 eV off (root mean square). Half of the valence offsets were within 0.38 eV, but 19 missed by over 1 eV, and the worst by 3.9 eV. Sorted afterwards, those with a face that is said to be made neutral by a partly filled plane, or with a warning of a field, did no better than predicting no change, and those with a gap of over 6 eV were about 1.2 eV off. The work and the dipole are unchecked. About a fifth of the library was added after this comparison: most of its magnets, ordered alloys and semimetals, every crystal of over 24 atoms, and those with Pr, Nd or a noble gas.", "properties": {"valence offset": {"bar": "missed, with a mean error in a change of 0.92 eV, against a bar of 0.35 and 1.76 for predicting no change", "least_change_taken_as_resolved": "0.95 eV"}, "conduction offset": {"bar": "missed, with a mean error in a change of 0.70 eV, against a bar of 0.35 and 1.42 for predicting no change", "least_change_taken_as_resolved": "0.95 eV"}}}, "known_limit": "Our DFT code often warns that a k-mesh, which is shifted off Γ, lacks the crystal's symmetry. For 107 bulk crystals with that warning, the HSE06 gaps were within 0.1 eV of VASP's. Its effect on the slabs is untested.", "warnings": ["Nothing tests how far the two crystals would react in time, or whether this interface could be grown. Other faces, endings or oxygen contents can give very different values."], "substrate": {"formula": "HfO2", "space_group": "Fm-3m", "lattice_lengths_A": [5.038, 5.038, 5.038], "face": "(111)", "cells_in_the_ending": 1, "outer_planes_before_relaxing": "O, Hf at 0.7 Å, O at 1.5 Å, O at 2.9 Å", "on_the_relaxed_bare_face": "each element's outermost atom lies at a depth of 0.0 Å for O and 0.8 Å for Hf", "hse06_gap_eV": 5.43, "r2scan_rvv10_gap_without_spin_orbit_coupling_eV": 4.29, "spin_orbit_coupling_included": true, "bare_ionisation_energy_eV": 7.87, "bare_electron_affinity_eV": 2.43}, "film": {"formula": "ZnO", "space_group": "P6_3mc", "lattice_lengths_A": [3.232, 3.232, 5.202], "face": "(10-10)", "cells_in_the_ending": 1, "outer_planes_before_relaxing": "ZnO, ZnO at 0.9 Å, ZnO at 2.8 Å", "on_the_relaxed_bare_face": "each element's outermost atom lies at a depth of 0.0 Å for O and 0.4 Å for Zn", "note": "The lattice lengths are the unstrained crystal's, and the bare levels the strained film's.", "hse06_gap_eV": 2.52, "r2scan_rvv10_gap_without_spin_orbit_coupling_eV": 1.19, "spin_orbit_coupling_included": true, "bare_ionisation_energy_eV": 7.23, "bare_electron_affinity_eV": 4.71}, "fit": "2 cells of ZnO(10-10) on 3 of HfO₂(111), with [1-213] along [1-21], in 33.0 Å² and 127 atoms; the film is strained by +2.7% and −4.5% in the plane and +1.2% along its normal", "values": {"valence_offset_eV": 0.34, "conduction_offset_eV": -2.58, "work_of_separation_J_per_m2": 1.39, "shortest_distance_across_A": 1.93, "interface_dipole_eV": -0.3, "alignment": "straddling (type I), with the lower conduction edge in ZnO and the higher valence edge in ZnO"}, "standard_errors": {}, "definitions": {"valence_offset_eV": "The film's valence edge less the substrate's.", "conduction_offset_eV": "The film's conduction edge less the substrate's.", "work_of_separation_J_per_m2": "The energy to part the interface into two relaxed slabs, with the film still strained.", "shortest_distance_across_A": "The shortest distance between an atom of the substrate and one of the film.", "interface_dipole_eV": "How far joining raises the film's levels against the substrate's, from where a common vacuum level puts them."}, "search": ["the learned potential PET-MAD, with D3's dispersion, relaxed 32 placings, and has a work of separation of 1.36 J/m² for this one", "HfO₂ ends, before relaxing and in one cell of its face, in O, Hf at 0.7 Å, O at 1.5 Å, O at 2.9 Å", "ZnO ends, before relaxing and in one cell of its face, in ZnO, ZnO at 0.9 Å, ZnO at 2.8 Å"], "other_endings": [], "bonding": "shortest distance across 1.93 Å (Zn–O, the film's atom first); contacts within 1.17 times their covalent radii and 0.7 Å of both atoms' shortest: Zn–O 6.1 per nm² at 1.93–2.03 Å, O–Hf 6.1 per nm² at 2.29–2.30 Å", "structure": {"cell_A": [[0.0, 6.17, 0.0], [-5.344, -3.085, 0.0], [0.0, 0.0, 56.0]], "symbols": "O Hf O O Hf O O Hf O O Hf O O Hf O O Hf O O Hf O O Hf O O Hf O O Hf O O Hf O O Hf O O Hf O O Hf O O Hf O O Hf O O Hf O O Hf O O Hf O O Hf O O Hf O Zn O Zn O Zn O Zn O Zn O Zn O Zn O Zn O Zn O Zn O Zn O Zn O Zn O Zn O Zn O Zn O Zn O Zn O Zn O Zn O Zn O Zn O Zn O Zn O Zn O Zn O Zn O Zn O Zn O Zn O Zn O Zn O", "substrate_atoms": 63, "positions_from_the_learned_potential_A": [[-3.56, 2.06, 7.26], [-3.57, -0.01, 8.06], [-1.78, 1.03, 8.8], [-3.56, -0.0, 10.2], [-1.79, 1.03, 10.94], [-3.56, 2.06, 11.67], [-1.78, 1.03, 13.13], [-3.56, 2.06, 13.86], [-3.56, 0.0, 14.59], [-3.56, 2.06, 16.04], [-3.56, 0.0, 16.77], [-1.78, 1.03, 17.5], [-3.56, 0.0, 18.95], [-1.78, 1.03, 19.68], [-3.56, 2.06, 20.41], [-1.74, 1.07, 21.88], [-3.62, 2.03, 22.61], [-3.54, 0.03, 23.27], [-3.55, 1.99, 24.86], [-3.71, -0.03, 25.57], [-1.43, 1.44, 26.42], [-5.34, -1.03, 7.26], [-0.0, 6.16, 8.06], [-3.56, 4.11, 8.8], [-5.34, 3.08, 10.2], [-3.57, -2.06, 10.94], [-0.0, 2.06, 11.67], [-3.56, -2.06, 13.13], [-5.34, -1.03, 13.86], [-0.0, 0.0, 14.59], [-5.34, -1.03, 16.04], [-0.0, 0.0, 16.77], [-3.56, -2.06, 17.5], [-0.0, 0.0, 18.95], [-3.56, 4.11, 19.68], [-5.34, -1.03, 20.41], [-3.59, -2.07, 21.87], [-5.3, -1.04, 22.58], [-0.01, 6.05, 23.37], [-5.22, -1.12, 24.66], [-0.05, 6.11, 25.66], [-3.59, 4.05, 26.37], [-1.78, 5.14, 7.26], [-1.78, 3.08, 8.06], [-5.34, 1.03, 8.8], [-1.78, 3.08, 10.2], [-0.01, 4.11, 10.94], [-1.78, 5.14, 11.67], [-0.0, 4.11, 13.13], [-1.78, -1.03, 13.86], [-1.78, 3.09, 14.59], [-1.78, -1.03, 16.04], [-1.78, 3.09, 16.77], [-0.0, 4.11, 17.5], [-1.78, 3.09, 18.95], [0.0, 4.11, 19.68], [-1.78, -1.03, 20.41], [-0.01, 4.09, 21.84], [-1.78, -0.97, 22.59], [-1.8, 3.17, 23.36], [-1.88, -0.84, 24.91], [-1.82, 3.15, 25.38], [-0.12, 4.01, 26.12], [-0.8, 4.47, 48.37], [-4.37, -1.7, 48.74], [-3.38, 3.1, 47.86], [-4.35, 1.41, 47.71], [-4.71, 0.78, 45.84], [-3.02, 3.72, 45.93], [-4.69, -2.27, 44.94], [-0.34, 5.27, 44.9], [-0.69, 4.65, 43.07], [-4.35, -1.69, 43.09], [-3.37, 3.11, 42.09], [-4.35, 1.4, 42.08], [-4.7, 0.79, 40.24], [-3.02, 3.71, 40.25], [-4.7, -2.29, 39.25], [-0.35, 5.26, 39.24], [-0.69, 4.65, 37.41], [-4.35, -1.69, 37.42], [-3.37, 3.11, 36.42], [-4.35, 1.4, 36.41], [-4.7, 0.79, 34.57], [-3.02, 3.71, 34.58], [-4.7, -2.29, 33.59], [-0.35, 5.26, 33.58], [-0.69, 4.69, 31.72], [-4.31, -1.68, 31.77], [-0.68, 1.57, 30.83], [-1.69, -0.12, 30.7], [-4.86, 0.97, 28.78], [-2.75, 3.59, 29.02], [-4.41, -2.0, 28.23], [-0.22, 5.69, 27.93], [-3.47, -0.15, 48.37], [-1.7, 2.93, 48.74], [-0.7, 1.56, 47.86], [-1.68, -0.13, 47.71], [-2.04, -0.76, 45.84], [-0.34, 2.18, 45.93], [-2.02, 2.36, 44.94], [-3.01, 0.65, 44.9], [-3.37, 0.02, 43.07], [-1.68, 2.94, 43.09], [-0.69, 1.56, 42.09], [-1.68, -0.14, 42.08], [-2.03, -0.75, 40.24], [-0.35, 2.17, 40.25], [-2.03, 2.34, 39.25], [-3.02, 0.63, 39.24], [-3.37, 0.02, 37.41], [-1.68, 2.94, 37.42], [-0.69, 1.56, 36.42], [-1.68, -0.14, 36.41], [-2.03, -0.75, 34.57], [-0.35, 2.17, 34.58], [-2.03, 2.34, 33.59], [-3.02, 0.63, 33.58], [-3.38, 0.06, 31.71], [-1.64, 2.97, 31.8], [-3.33, 3.1, 30.83], [-4.36, 1.44, 30.68], [-1.94, -0.76, 28.83], [-0.33, 2.27, 29.05], [-2.07, 1.94, 28.18], [-3.28, 0.31, 27.8]], "relaxed_positions_A": [[-3.56, 2.06, 7.26], [-3.57, -0.01, 8.06], [-1.78, 1.03, 8.8], [-3.56, -0.0, 10.2], [-1.79, 1.03, 10.94], [-3.56, 2.06, 11.67], [-1.78, 1.03, 13.13], [-3.56, 2.06, 13.86], [-3.56, 0.0, 14.59], [-3.56, 2.06, 16.04], [-3.56, 0.0, 16.77], [-1.78, 1.03, 17.5], [-3.56, 0.0, 18.95], [-1.78, 1.03, 19.68], [-3.56, 2.06, 20.41], [-1.75, 1.06, 21.89], [-3.61, 2.03, 22.62], [-3.55, 0.03, 23.28], [-3.53, 1.99, 24.86], [-3.71, -0.04, 25.57], [-1.41, 1.45, 26.44], [-5.34, -1.03, 7.26], [-0.0, 6.16, 8.06], [-3.56, 4.11, 8.8], [-5.34, 3.08, 10.2], [-3.57, -2.06, 10.94], [-0.0, 2.06, 11.67], [-3.56, -2.06, 13.13], [-5.34, -1.03, 13.86], [0.0, 0.0, 14.59], [-5.34, -1.03, 16.04], [0.0, 0.0, 16.77], [-3.56, -2.06, 17.5], [0.0, 0.0, 18.95], [-3.56, 4.11, 19.68], [-5.34, -1.03, 20.41], [-3.59, -2.07, 21.88], [-5.3, -1.04, 22.58], [-0.01, 6.05, 23.37], [-5.23, -1.13, 24.66], [-0.05, 6.11, 25.67], [-3.6, 4.06, 26.37], [-1.78, 5.14, 7.26], [-1.78, 3.08, 8.06], [-5.34, 1.03, 8.8], [-1.78, 3.08, 10.2], [-0.01, 4.11, 10.94], [-1.78, 5.14, 11.67], [0.0, 4.11, 13.13], [-1.78, -1.03, 13.86], [-1.78, 3.09, 14.59], [-1.78, -1.03, 16.04], [-1.78, 3.09, 16.77], [0.0, 4.11, 17.5], [-1.78, 3.09, 18.95], [0.0, 4.11, 19.68], [-1.78, -1.03, 20.41], [-0.01, 4.09, 21.84], [-1.78, -0.97, 22.6], [-1.79, 3.17, 23.36], [-1.88, -0.84, 24.91], [-1.82, 3.15, 25.39], [-0.11, 4.01, 26.11], [-0.79, 4.47, 48.38], [-4.36, -1.7, 48.74], [-3.37, 3.11, 47.86], [-4.34, 1.41, 47.72], [-4.7, 0.78, 45.84], [-3.01, 3.72, 45.93], [-4.68, -2.27, 44.94], [-0.33, 5.27, 44.9], [-0.69, 4.65, 43.08], [-4.35, -1.69, 43.09], [-3.36, 3.11, 42.09], [-4.35, 1.4, 42.08], [-4.69, 0.79, 40.24], [-3.01, 3.71, 40.25], [-4.69, -2.29, 39.25], [-0.34, 5.26, 39.24], [-0.69, 4.65, 37.41], [-4.35, -1.69, 37.42], [-3.36, 3.11, 36.42], [-4.35, 1.4, 36.41], [-4.69, 0.79, 34.57], [-3.01, 3.71, 34.58], [-4.69, -2.29, 33.59], [-0.34, 5.26, 33.58], [-0.68, 4.69, 31.72], [-4.3, -1.68, 31.77], [-0.66, 1.57, 30.84], [-1.68, -0.11, 30.69], [-4.85, 0.97, 28.78], [-2.74, 3.6, 29.02], [-4.41, -2.0, 28.24], [-0.21, 5.69, 27.92], [-3.46, -0.15, 48.38], [-1.69, 2.93, 48.74], [-0.69, 1.56, 47.86], [-1.67, -0.13, 47.72], [-2.03, -0.76, 45.84], [-0.34, 2.18, 45.93], [-2.01, 2.36, 44.94], [-3.0, 0.65, 44.9], [-3.36, 0.02, 43.08], [-1.67, 2.94, 43.09], [-0.69, 1.57, 42.09], [-1.67, -0.14, 42.08], [-2.02, -0.75, 40.24], [-0.34, 2.17, 40.25], [-2.02, 2.34, 39.25], [-3.01, 0.63, 39.24], [-3.36, 0.02, 37.41], [-1.67, 2.94, 37.42], [-0.69, 1.57, 36.42], [-1.67, -0.14, 36.41], [-2.02, -0.75, 34.57], [-0.34, 2.17, 34.58], [-2.02, 2.34, 33.59], [-3.01, 0.63, 33.58], [-3.37, 0.06, 31.71], [-1.62, 2.97, 31.81], [-3.31, 3.09, 30.83], [-4.35, 1.44, 30.69], [-1.94, -0.75, 28.82], [-0.32, 2.27, 29.06], [-2.06, 1.95, 28.19], [-3.28, 0.32, 27.79]], "largest_force_eV_per_A": 0.014}, "run_times": ["structure search with the learned potential PET-MAD and D3 (127 atoms): 218 s on 16 vCPUs (Intel Xeon).", "r²SCAN+rVV10 potentials and edges of a bulk crystal in our DFT code, 2 runs (3 to 4 atoms): 4 to 7 s each on 16 vCPUs (AMD EPYC, Intel Xeon).", "HSE06 band edges of a bulk crystal in our DFT code, 2 runs (3 to 4 atoms): 8 to 13 s each on 16 vCPUs (Intel Xeon).", "r²SCAN+rVV10 relaxation of a slab in our DFT code, 3 runs (63 to 127 atoms): 43 to 557 s each on 16 vCPUs (AMD EPYC).", "r²SCAN+rVV10 single point of a slab in our DFT code, 3 runs (63 to 127 atoms): 24 to 170 s each on 16 vCPUs (AMD EPYC)."]}